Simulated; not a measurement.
{"property": "nucleation of a metal on a surface: a small cluster, flat against heaped", "metal": "Ru", "atoms": 3, "substrate": "α-cristobalite SiO₂(101) with 4.9 NH₂ per nm²", "series": ["Ru clusters on α-cristobalite SiO₂(101) with 4.9 NH₂ per nm², by the number of atoms", "Clusters of 3 atoms on α-cristobalite SiO₂(101) with 4.9 NH₂ per nm², by the metal", "Clusters of 3 Ru atoms, by the substrate"], "slab": "The slab was cut from the bulk crystal, with two sheets of tetrahedra. Its lowest layers are held at the bulk's places, and their cut bonds are capped with H. Its top was annealed with the learned potential PET-MAD-S 1.6, and r²SCAN+rVV10 then chose among several forms. Its cell has 120 atoms. Its top sheet keeps the crystal's tilts. So a structure in which the slab's atoms have moved far can count some of that gain as binding.", "method": "Plane-wave PAW DFT, with a dipole correction, a 2×2 k-mesh and 0.03 eV of Gaussian smearing, from which the energies are extrapolated to none. r²SCAN+rVV10 (cutoff 570 eV) chose the structures. PBEsol (510 eV) and rev-vdW-DF2 (510 eV) relaxed those again wherever they give a value, with no wider search. All are on r²SCAN+rVV10's lattice. In the DFT code each final energy had a search for lower electronic states with collinear spins, which doesn't try every magnetic order. There is no spin–orbit, zero-point or thermal term, and no vibrations were calculated. The free atom is in each method's lowest state, which needn't be the real atom's.", "search": "The learned potentials PET-MAD-S v1.6.0 and PET-OMat-S v1.0.0 (with D3) and a third one relaxed 474 random, grown and altered starts, some of them as deep as the lone adatom, and any that split or came within 4.3 Å of its periodic image was dropped. r²SCAN+rVV10 at 450 eV on a 1×1 k-mesh shifted off Γ began to relax 38 of their low structures, and went on with 15, of which 8 had the full settings. A potential also chose some of the relaxations' steps, but every structure here ends on DFT's own forces (at most 0.06 eV/Å, or 0.08 in the other relaxed methods).", "definitions": "A cluster is heaped if an atom sits on top of others, or stands over 1.2 Å above one and clearly further from the slab, so an upright one counts. Any other is called flat, and can be tilted, puckered or even three-dimensional. Either may be a saddle. One under which a bond of the slab has parted counts apart, as reacted. Reactions, alloying and defects weren't searched for. But for their difference, the energies are of the lower of flat and heaped, and a positive binding is a gain.", "known_errors": "This method missed our own marks against measurements. In r²SCAN+rVV10, dimers' binding on metals had a median error of 47% (0.09 eV; always guessing the measured median gives 34%), too strong in 6 of 14, with the right sign in 10 of 11 changes over 0.1 eV. Lone atoms' binding, nearly all on metals, had a median error of 26% (0.53 eV; always guessing the measured median gives 15%), too strong in 21 of 26, with the right sign in 48 of 62 changes over 0.1 eV. Whether the flat cluster of six is the lower gave the observed wetting in 50 of 59 pairs, and wrongly said 'wets' in 9 and 'does not wet' in 0, while guessing that metals alone are wetted gets 50. No nitride, silica or passivated face was among these. A search of twice the effort from another seed, on 25 random pairs of this sort, ended over 0.1 eV lower for 8 of 129 structures and as much higher for 1 (by at most 1.2 eV, or 11% of that one's binding against free atoms). It found 6 forms that the first hadn't, and missed 3. With a denser mesh (and a metal one layer thicker) or a wider sheet, the binding per atom of 12 clusters of four against free atoms moved by at most 0.09 eV (2%). Heaped less flat moved by at most 0.11 eV (10% of its mean size), but for one case whose new search missed the lowest heap, by 2.0 eV.", "doubts": ["Some of these results are doubtful; see the notes after them."], "energies_eV": {"heaped less flat, for the whole cluster (positive if flat is lower)": {"r²SCAN+rVV10": -0.03, "PBEsol": 0.91}, "binding per atom, against lone adatoms": {"r²SCAN+rVV10": 1.08, "PBEsol": 0.8, "rev-vdW-DF2": 0.85}, "binding of the last atom, against a lone adatom": {"r²SCAN+rVV10": 1.68, "PBEsol": 1.63, "rev-vdW-DF2": 1.46}, "energy per atom over the bulk metal": {"r²SCAN+rVV10": 3.77, "PBEsol": 3.85, "rev-vdW-DF2": 3.88}, "binding per atom, against free atoms": {"r²SCAN+rVV10": 2.9, "PBEsol": 3.92, "rev-vdW-DF2": 3.28}}, "agreement_on_the_sign": {"heaped less flat, for the whole cluster (positive if flat is lower)": "too close to tell, as a value is within 0.05 eV of zero", "binding per atom, against lone adatoms": "all 3 methods agree"}, "changes_of_form": ["In rev-vdW-DF2 the flat cluster reacted with the surface."], "reacted_over_the_lowest_intact_in_r²SCAN+rVV10_eV": -1.13, "structures_in_r²SCAN+rVV10": {"surface_cell_ang": [[12.86, 0.0], [-2.05, 12.69]], "flat": {"shape": "planar", "raised_atoms": 0, "distances_between_neighbours_ang": [2.2, 2.22], "each_atom's_nearest_in_the_slab_ang": ["N 2.18", "N 2.08, N 2.21", "O 2.23, N 2.34, Si 2.39"], "heights_over_the_clean_slab's_highest_atom_but_H_ang": [0.24, 0.21, 0.07], "largest_move_of_a_slab_atom_but_H_ang": 1.46, "bader_charge_e": 0.23, "atoms'_Hirshfeld_moments_muB": [0.0, -1.4, 1.4], "moment_of_the_cell_muB": 0.0, "highest_filled_and_lowest_empty_level_on_the_mesh_from_the_vacuum_eV": [-2.86, -2.01], "binding_within_the_cluster_lifted_off_and_frozen_eV": 5.38, "binding_of_that_frozen_cluster_to_the_slab_eV": 3.3, "distance_to_its_periodic_image_ang": 9.3, "atoms_from_its_middle_ang": ["Ru -0.64 -0.32 0.07", "Ru 1.20 -1.56 0.04", "Ru -0.56 1.88 -0.10"], "nearest_slab_atoms_ang": ["N 2.37 0.16 0.03", "N -2.74 -0.63 -0.42", "N 0.87 -3.70 -0.39", "O 0.13 2.03 -2.22", "N -2.32 3.43 -0.13", "Si 1.37 1.06 -1.26", "H -3.21 0.22 -0.11", "H 1.56 -4.19 0.17", "H 3.34 -0.02 -0.23", "H 2.35 0.70 0.89", "H -0.04 -4.01 -0.07", "H -3.19 -1.42 0.03", "H -3.16 2.90 0.10", "H -2.16 4.09 0.63", "H 4.02 -2.32 0.42", "Si -2.57 -0.83 -2.16", "O 1.61 -0.03 -2.55", "Si -1.17 1.82 -3.12", "O 1.72 -2.69 -2.85", "O -1.72 -2.19 -2.33", "Si 1.09 -3.97 -2.13", "Si -2.37 4.17 -1.71", "Si 2.49 -1.26 -3.06", "O -2.24 3.01 -2.81", "O -1.96 0.41 -2.97"]}, "heaped": {"shape": "planar", "raised_atoms": 1, "distances_between_neighbours_ang": [2.36, 2.37, 2.4], "each_atom's_nearest_in_the_slab_ang": ["H 2.97", "N 2.32", "N 2.30"], "heights_over_the_clean_slab's_highest_atom_but_H_ang": [2.8, 1.28, 0.97], "largest_move_of_a_slab_atom_but_H_ang": 0.37, "bader_charge_e": -0.06, "atoms'_Hirshfeld_moments_muB": [2.8, 2.5, 2.5], "moment_of_the_cell_muB": 8.0, "highest_filled_and_lowest_empty_level_on_the_mesh_from_the_vacuum_eV": [-2.87, -2.07], "binding_within_the_cluster_lifted_off_and_frozen_eV": 6.57, "binding_of_that_frozen_cluster_to_the_slab_eV": 2.14, "distance_to_its_periodic_image_ang": 10.8, "atoms_from_its_middle_ang": ["Ru -0.68 0.38 1.11", "Ru -0.04 -1.31 -0.40", "Ru 0.72 0.94 -0.71"], "nearest_slab_atoms_ang": ["N 2.10 2.23 -2.02", "N 0.12 -3.33 -1.54", "H -0.80 -3.74 -1.44", "H 1.82 3.20 -1.89", "H 3.04 2.15 -1.65", "H 0.81 -3.91 -1.06", "H -2.70 -0.39 -0.92", "Si 0.47 -2.89 -3.18", "Si 2.02 1.67 -3.67"]}, "reacted": {"shape": "a line", "distances_between_neighbours_ang": [2.63, 2.82], "each_atom's_nearest_in_the_slab_ang": ["N 1.90, N 2.09", "H 1.75, N 1.85, N 2.12", "H 1.57, H 1.67, N 2.03, N 2.25"], "heights_over_the_clean_slab's_highest_atom_but_H_ang": [-0.62, 0.05, 0.01], "slab_bonds_parted": {"H–N": 2, "N–Si": 1}, "largest_move_of_a_slab_atom_but_H_ang": 1.71, "bader_charge_e": 1.14, "atoms'_Hirshfeld_moments_muB": [0.0, 0.0, 0.0], "moment_of_the_cell_muB": 0.0, "highest_filled_and_lowest_empty_level_on_the_mesh_from_the_vacuum_eV": [-3.05, -1.72], "distance_to_its_periodic_image_ang": 9.2, "atoms_from_its_middle_ang": ["Ru 2.11 -1.67 -0.43", "Ru 0.05 0.12 0.23", "Ru -2.16 1.54 0.20"], "nearest_slab_atoms_ang": ["H -2.03 2.22 1.61", "H -1.62 0.06 0.74", "N 0.93 -1.31 1.01", "N -0.25 2.21 0.04", "N 3.48 -0.33 0.40", "O 0.52 -2.62 -1.67", "N -4.12 2.57 -0.25", "Si -0.19 -1.06 -1.67", "N 3.43 -3.64 -0.26", "Si 3.41 0.25 -1.28", "O -3.24 0.56 -1.80", "O 3.67 -1.03 -2.31", "H 2.99 0.21 1.10", "H 0.06 2.65 0.90", "H 1.09 -1.45 2.01", "H 2.94 -4.09 0.50", "H -4.82 2.24 0.40", "H 4.39 -0.62 0.76", "H -4.04 3.58 -0.14", "Si -4.16 1.91 -1.85", "H 4.38 -3.44 0.08", "Si -0.19 3.24 -1.35", "O -1.51 4.18 -1.65", "O 0.43 -0.31 -3.03", "O 2.34 1.32 -1.86"]}}, "lone_adatom": {"binding_against_the_free_atom_eV": {"r²SCAN+rVV10": 1.83, "PBEsol": 3.12, "rev-vdW-DF2": 2.43}, "in_r²SCAN+rVV10": {"each_atom's_nearest_in_the_slab_ang": ["N 2.09, N 2.18, N 2.23, O 2.27, Si 2.37"], "heights_over_the_clean_slab's_highest_atom_but_H_ang": [-0.62], "largest_move_of_a_slab_atom_but_H_ang": 0.5, "bader_charge_e": 0.01, "atoms'_Hirshfeld_moments_muB": [0.0], "moment_of_the_cell_muB": 0.0, "highest_filled_and_lowest_empty_level_on_the_mesh_from_the_vacuum_eV": [-2.27, -0.69]}}, "free_atom's_unpaired_electrons": {"r²SCAN+rVV10": 4.0, "PBEsol": 4.0, "rev-vdW-DF2": 4.0, "HSE06+D3(BJ)": 4.0}, "bulk_metal_cohesive_energy_eV": {"r²SCAN+rVV10": 6.67, "PBEsol": 7.77, "rev-vdW-DF2": 7.16}, "clean_slab_in_r²SCAN+rVV10": {"band_edges_from_the_vacuum_on_a_2x2_mesh_through_Gamma_eV": [-5.94, -0.5]}, "other_runs": "Those of the lone adatom, the clean slab and the other references are in this pair's record of two atoms, and each smaller cluster's in its own.", "notes_on_the_results": {"doubts": ["Under the lone adatom, a slab atom over 4.5 Å away moved by 1.7 Å, so its energy may include a change of the surface itself.", "The lone adatom lies 0.6 Å below the slab's highest atom but H, and so in the surface or a hollow of it.", "Under the heaped cluster, a slab atom over 4.5 Å away moved by 1.1 Å, so its energy may include a change of the surface itself.", "In r²SCAN+rVV10 the lone adatom has sunk into the surface, while 3 of the 3 atoms of the cluster that the energies use lie over 1.5 Å higher. So its bindings against lone adatoms include the cost of bringing those up, and don't say how atoms bind when they meet on top of the surface.", "With 2 and 3 Ru a reacted structure lies lower in r²SCAN+rVV10, so the intact ones that the energies use are only metastable.", "The program questioned the state or energy of the lone adatom in HSE06+D3(BJ) (dispersion_reference_change)."]}, "run_times": ["relaxations with a learned potential, and not DFT, 4 runs (123 atoms): 1 to 27 s each on one shared H100.", "search for a cluster's structures on the learned potential PET-MAD-S v1.6.0 (123 atoms): 1,569 s on 8 vCPUs (AMD EPYC).", "search for a cluster's structures on the learned potential PET-OMat-S v1.0.0 (123 atoms): 1,059 s on 8 vCPUs (Intel Xeon).", "r²SCAN+rVV10 points of a first look at a cluster, in the DFT code, 9 runs (123 atoms): 366 to 790 s each on 8 vCPUs (AMD EPYC 9755, Intel Xeon).", "r²SCAN+rVV10 points of a first look at a cluster (first steps chosen on PET-OMat-S v1.0.0, corrected to them), in the DFT code, 7 runs (123 atoms): 391 to 1,372 s each on 8 vCPUs (AMD EPYC, AMD EPYC 9755, Intel Xeon).", "r²SCAN+rVV10 points of a first look at a cluster (first steps chosen on PET-MAD-S v1.6.0, corrected to them), in the DFT code, 7 runs (123 atoms): 517 to 879 s each on 8 vCPUs (AMD EPYC, AMD EPYC 9755, Intel Xeon).", "r²SCAN+rVV10 points that relax a cluster (first steps chosen on PET-OMat-S v1.0.0, corrected to them), in the DFT code, 4 runs (123 atoms): 192 to 600 s each on 8 vCPUs (AMD EPYC, AMD EPYC 9755, Intel Xeon).", "r²SCAN+rVV10 points that relax a cluster (first steps chosen on PET-MAD-S v1.6.0, corrected to them), in the DFT code, 2 runs (123 atoms): 215 to 1,740 s each on 8 vCPUs (AMD EPYC 9755, Intel Xeon).", "r²SCAN+rVV10 points that relax a cluster, in the DFT code, 5 runs (123 atoms): 177 to 443 s each on 8 vCPUs (AMD EPYC, AMD EPYC 9755, Intel Xeon).", "r²SCAN+rVV10 points that relax a cluster, with the search for lower states (first steps chosen on PET-OMat-S v1.0.0, corrected to them), in the DFT code, 2 runs (123 atoms): 1,035 to 1,197 s each on 16 vCPUs (Intel Xeon).", "r²SCAN+rVV10 points that relax a cluster, with the search for lower states (first steps chosen on PET-MAD-S v1.6.0, corrected to them), in the DFT code (123 atoms): 1,029 s on 16 vCPUs (Intel Xeon Platinum 8488C).", "r²SCAN+rVV10 points that relax a cluster, with the search for lower states, in the DFT code, 3 runs (123 atoms): 714 to 1,164 s each on 16 vCPUs (AMD EPYC, AMD EPYC 9755, Intel Xeon 6975P-C).", "search for a cluster's structures at the lone adatom's depth, on the learned potential PET-MAD-S v1.6.0, 3 runs (123 atoms): 298 to 354 s each on 16 vCPUs (AMD EPYC, Intel Xeon).", "search for a cluster's structures at the lone adatom's depth, on the learned potential PET-OMat-S v1.0.0, 3 runs (123 atoms): 198 to 326 s each on 16 vCPUs (AMD EPYC, Intel Xeon).", "r²SCAN+rVV10 points of a first look at a cluster (first steps chosen on PET-MAD-S v1.6.0, corrected to them), in the DFT code, 5 runs (123 atoms): 27 to 35 s each on one H100.", "r²SCAN+rVV10 points of a first look at a cluster (first steps chosen on PET-OMat-S v1.0.0, corrected to them), in the DFT code, 9 runs (123 atoms): 26 to 47 s each on one H100.", "r²SCAN+rVV10 points that relax a cluster (first steps chosen on PET-OMat-S v1.0.0, corrected to them), in the DFT code, 3 runs (123 atoms): 21 to 39 s each on one H100.", "r²SCAN+rVV10 points that relax a cluster (first steps chosen on PET-MAD-S v1.6.0, corrected to them), in the DFT code (123 atoms): 27 s on one H100.", "r²SCAN+rVV10 points that relax a cluster, with the search for lower states (first steps chosen on PET-MAD-S v1.6.0, corrected to them), in the DFT code (123 atoms): 40 s on one H100.", "r²SCAN+rVV10 points that relax a cluster, with the search for lower states (first steps chosen on PET-OMat-S v1.0.0, corrected to them), in the DFT code (123 atoms): 105 s on one H100.", "PBEsol points that relax a cluster, with the search for lower states (first steps chosen on PET-OMat-S v1.0.0, corrected to them), in the DFT code (123 atoms): 40 s on one H100.", "rev-vdW-DF2 points that relax a cluster, with the search for lower states (first steps chosen on PET-OMat-S v1.0.0, corrected to them), in the DFT code (123 atoms): 113 s on one H100.", "r²SCAN+rVV10 single points of a cluster lifted off its slab, with the search for lower states, in the DFT code (3 atoms): 22 s on one H100.", "PBEsol points that relax a cluster, with the search for lower states, in the DFT code (123 atoms): 557 s on 16 vCPUs (AMD EPYC).", "rev-vdW-DF2 points that relax a cluster, with the search for lower states, in the DFT code (123 atoms): 956 s on 16 vCPUs (AMD EPYC 9755).", "r²SCAN+rVV10 single points of a cluster lifted off its slab, with the search for lower states, in the DFT code (3 atoms): 228 s on 8 vCPUs (Intel Xeon)."]}